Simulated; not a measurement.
{"formula": "SrInP", "space_group": "Pnma", "property": "plasma frequency and Fermi velocity", "method": {"name": "r²SCAN+rVV10", "program": "The DFT code and BoltzTraP2 26.3.1", "known_error": "In our tests on 28 metals, its plasma frequencies missed the measured ones by 13% in the median and were mostly too high, most of all in the magnets Fe and FeSn, at 1.7 and 2.6 times the measured."}, "notes": ["BoltzTraP2 interpolated the bands from 5187 irreducible k-points. The sums over the Fermi surface are at 300 K, without spin–orbit coupling. The plasma frequency is Drude's, unscreened. All electrons are taken to have one mean free path λ, which isn't calculated. Correlations that make electrons heavier are left out."], "caution": "Some of these results are doubtful; see the notes after them.", "values": {"plasma_frequency_eV": 1.12, "rms_fermi_velocity_1e5_m_per_s": 4.05, "resistivity_times_mean_free_path_1e-16_ohm_m2": 174, "lowest_plasma_frequency_eV": 0.85, "highest_plasma_frequency_eV": 1.51, "resistivity_times_mean_free_path_along_best_axis_1e-16_ohm_m2": 109, "resistivity_times_mean_free_path_along_worst_axis_1e-16_ohm_m2": 260}, "structure": {"cell": {"a": 7.426, "b": 4.793, "c": 9.206}, "sites": [["Sr", "4c", 0.1308, 0.25, 0.1613], ["In", "4c", 0.4887, 0.25, 0.9203], ["P", "4c", 0.1492, 0.25, 0.8276]], "relaxed_in": "r²SCAN+rVV10", "starting_structure": "a guess, made by putting other elements into a known structure and scaling its cell"}, "ground_state": {"method": "r²SCAN+rVV10", "program": "dft", "energy_above_hull_meV_per_atom": 20, "magnetic_order": "none"}, "notes_on_the_results": {"notes": ["The plasma frequency is 1.51 eV along b, 0.88 along c and 0.85 along a, with a root mean square of 1.12. On their own k-mesh, these sums have 0.080 states per eV and atom at the Fermi level.", "The resistivity times λ is 109 × 10⁻¹⁶ Ω m² along b, 236 along c and 260 along a, with a harmonic mean of 174.", "In this method it has few carriers, whose number rests on a slight overlap of the bands, so these figures are only rough."]}, "run_times": {"this_property": ["r²SCAN+rVV10 single point with band energies, 13 runs (12 atoms, 144 k-points): from 6 s (bands at 54 k-points) to 52 s (bands at 1,729 k-points) on 16 vCPUs (AMD EPYC), summing to 5.1 min.", "BoltzTraP2, band interpolation and Boltzmann transport, 5 runs (12 atoms): from 2 s (4 bands, 54 irreducible k-points) to 18 s (6 bands, 1,890 irreducible k-points) on 4 vCPUs (AMD EPYC), summing to 30 s.", "BoltzTraP2, band interpolation and Boltzmann transport (12 atoms, 6 bands, 5,187 irreducible k-points): 97 s on 32 vCPUs (AMD EPYC).", "Together these used 2.3 vCPU-hours."]}}